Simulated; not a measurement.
{"formula": "MnTi3Te6", "space_group": "R-3", "property": "orbital make-up of the electronic states", "method": {"name": "r²SCAN, with Löwdin's projections of the states", "program": "our DFT code", "known_error": "In our tests on 61 crystals, our DFT code and VASP agreed within 0.05 eV on a centre and 1 point on a share nine times in ten, but another choice of orbitals often changes a share by 10 to 60% of itself, and typically moves a centre by 0.1 eV, or by 0.3 for an early metal's d and 0.7 for a metal's p."}, "notes": ["Our DFT code projects the states on free atoms' orbitals, made orthogonal by Löwdin's method, and our own script averages over energy, so counts and shares are approximate.", "A shell's centre is the mean energy of the middle 80% of its filled states, over all its element's atoms, and its marks are the means around their 10% and 90% points. Its count includes its share of the bonds, so a formally empty shell has one too.", "Energies are from the Fermi level, and states are counted down to −12 eV, or −17 for Ti 3d, Te 5s and Te 5p. A shell may have gaps between its marks, so its centre is a mean and needn't be a level. Weight in a distant band can pull a mark far out, and the centre too.", "Densities of states are of both spins, and are converged to about 5%, except beside narrow peaks and in dips. Those at the Fermi level are averaged over about 0.1 eV, so beside a steep edge they take in its tail.", "The rest of the states lies in shells that aren't named, such as most elements' outer s, or in no orbital, as between the atoms. Most metals' empty p shells aren't projected on, so their neighbours' counts and shares take in part of that weight.", "These states are calculated without spin–orbit coupling, which would split Te 5p.", "The remaining notes are on the crystal's structure and ground state.", "r²SCAN can give a metal moments that are too large, or that the real one lacks, and can choose the wrong order."], "values": {"filled_shells": {"Mn 3d": {"electrons_per_atom": 5.5, "centre_eV": -3.6, "lower_mark_eV": -4.7, "upper_mark_eV": -1.6}, "Ti 3d": {"electrons_per_atom": 2.8, "centre_eV": -2.19, "lower_mark_eV": -5.6, "upper_mark_eV": -0.2}, "Te 5s": {"electrons_per_atom": 1.8, "centre_eV": -11.49, "lower_mark_eV": -12.2, "upper_mark_eV": -9.3}, "Te 5p": {"electrons_per_atom": 4.5, "centre_eV": -3.12, "lower_mark_eV": -5.0, "upper_mark_eV": -1.3}}, "states_at_the_fermi_level_per_eV_per_atom": 0.49, "mean_states_per_eV_per_atom_in_ranges_from_the_fermi_level": {"−1.5 to 0 eV": 0.44, "−0.3 to 0 eV": 0.51, "0 to 0.3 eV": 0.37, "0 to 1.5 eV": 1.01}, "shares_at_the_fermi_level_percent": {"Ti 3d": 77, "Te 5p": 15, "Mn 3d": 4, "Te 5s": 1, "the rest": 3}, "states_at_the_fermi_level_per_eV_per_atom_of_its_element": {"Mn 3d": 0.21, "Ti 3d": 1.26, "Te 5s": 0.004, "Te 5p": 0.12}}, "structure": {"cell": {"a": 6.757, "c": 19.959}, "sites": [["Mn", "3a", 0, 0, 0], ["Ti", "3b", 0, 0, 0.5], ["Ti", "6c", 0, 0, 0.1646], ["Te", "18f", 0.0011, 0.3406, 0.9166]], "relaxed_in": "r²SCAN", "starting_structure": "a guess, made by putting other elements into a known structure and scaling its cell"}, "ground_state": {"method": "r²SCAN", "program": "our DFT code", "energy_above_hull_meV_per_atom": 12, "magnetic_order": "ferrimagnetic"}, "notes_on_the_results": {"notes": ["Within 1.5 eV of the Fermi level the density of states, per eV and atom and averaged over about 0.1 eV, is highest (1.84) at +1.40 eV. Within 1.5 eV of the Fermi level it is lowest (0.29) at −0.75 eV."]}, "run_times": {"this_property": ["Our DFT code, r²SCAN single point with density of states (10 atoms, 7×7×7 k-mesh, 12×12×12 k-mesh for the density of states, spin-polarised): 79 s on 16 vCPUs (AMD EPYC)."]}}